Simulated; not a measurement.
{"formula": "Sr5Pd6P6", "space_group": "Pmma", "property": "plasma frequency and Fermi velocity", "method": {"name": "r²SCAN", "program": "The DFT code and BoltzTraP2 26.3.1", "known_error": "In our tests on 28 metals, its plasma frequencies missed the measured ones by 13% in the median and were mostly too high, most of all in the magnets Fe and FeSn, at 1.7 and 2.6 times the measured."}, "notes": ["BoltzTraP2 interpolated the bands from 2640 irreducible k-points. The sums over the Fermi surface are at 300 K, without spin–orbit coupling. The plasma frequency is Drude's, unscreened. All electrons are taken to have one mean free path λ, which isn't calculated. Correlations that make electrons heavier are left out."], "values": {"plasma_frequency_eV": 3.12, "rms_fermi_velocity_1e5_m_per_s": 4.79, "resistivity_times_mean_free_path_1e-16_ohm_m2": 28.1, "lowest_plasma_frequency_eV": 1.69, "highest_plasma_frequency_eV": 4.42, "resistivity_times_mean_free_path_along_best_axis_1e-16_ohm_m2": 14.4, "resistivity_times_mean_free_path_along_worst_axis_1e-16_ohm_m2": 71.9}, "structure": {"cell": {"a": 8.679, "b": 4.165, "c": 19.358}, "sites": [["Sr", "2a", 0, 0, 0], ["Sr", "4i", 0.0004, 0, 0.3712], ["Sr", "4j", 0.0071, 0.5, 0.1836], ["Pd", "2d", 0, 0.5, 0.5], ["Pd", "2e", 0.25, 0, 0.1221], ["Pd", "2e", 0.25, 0, 0.5009], ["Pd", "2f", 0.25, 0.5, 0.3087], ["Pd", "2f", 0.25, 0.5, 0.6965], ["Pd", "2f", 0.25, 0.5, 0.9325], ["P", "2e", 0.25, 0, 0.2475], ["P", "2e", 0.25, 0, 0.756], ["P", "2e", 0.25, 0, 0.8723], ["P", "2f", 0.25, 0.5, 0.0587], ["P", "2f", 0.25, 0.5, 0.4315], ["P", "2f", 0.25, 0.5, 0.5716]], "relaxed_in": "r²SCAN", "starting_structure": "a guess, made by putting other elements into another crystal's structure, and relaxing or resizing it with learned potentials"}, "ground_state": {"method": "r²SCAN", "program": "dft", "energy_above_hull_meV_per_atom": 0, "magnetic_order": "none"}, "notes_on_the_results": {"notes": ["The plasma frequency is 4.42 eV along b, 2.60 along c and 1.69 along a, with a root mean square of 3.12. On their own k-mesh, these sums have 0.33 states per eV and atom at the Fermi level.", "The resistivity times λ is 14.4 × 10⁻¹⁶ Ω m² along b, 42.8 along c and 71.9 along a, with a harmonic mean of 28.1."]}, "run_times": {"this_property": ["r²SCAN single point with band energies, 17 runs (34 atoms, 64 k-points): from 47 s (bands at 30 k-points) to 7.6 min (bands at 320 k-points) on 16 vCPUs, summing to 54 min.", "BoltzTraP2, band interpolation and Boltzmann transport, 6 runs (34 atoms, 12 bands): from 4 s (30 irreducible k-points) to 52 s (2,640 irreducible k-points) on 4 vCPUs (AMD EPYC), summing to 79 s.", "Together these used 14 vCPU-hours."]}}